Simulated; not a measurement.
{"series": "Adsorption of AlCl3 on fluorinated SiO₂, beyond DFT", "what_changes": "its form and face", "about": "These values are gathered from the members' own records, and the series may have further members that aren't given here. A pair of members is compared in the methods that have both. The methods disagree on it if two put it in opposite orders, each by more than any stated margin, and it's otherwise too close to tell if one is within that margin. Signs are counted likewise. A percentage is null where the mean size is within the margin. Agreement between methods doesn't show that they're right.", "quantities": [{"quantity": "adsorption energy, in eV", "methods_and_checks": ["Plane-wave PAW DFT, with one adsorbate in a periodic slab's cell. A learned potential proposed the poses, r²SCAN+rVV10 relaxed the best, and the other functionals took its lowest structure, which they relaxed again on metals and left as it was elsewhere, so another form may be lower in them. Each value is for the lowest structure found in which the adsorbate stays whole, counted from the clean slab and the free adsorbate, and is negative for binding. A member that reacted in every start, or in effect in its lowest structure, is missing. Reactions weren't searched for and no barrier was calculated, so a member with no remark on a lower product may be only metastable too. Members can also differ in their cell, as each one's coverage shows, and unlike surfaces in their slab's thickness and in how fully they're ended. The methods beyond DFT are single points on r²SCAN+rVV10's structures. The RPA takes the whole slab and PBEsol's orbitals, and rSE adds renormalised single excitations. A CCSD(T)-corrected value is RPA+rSE's on the slab, or failing that r²SCAN+rVV10's, plus CCSD(T)'s difference from it on a capped cluster."], "members": [{"member": "α-quartz SiO₂(0001) with 9.7 F per nm²", "note": "0.7 per nm²; Al bonded to the surface's F at 1.96 Å; counted from the monomer, though its vapour can be largely dimers; in r²SCAN+rVV10 its class is unchecked against measurements; in CCSD(T) its class is unchecked against measurements", "CCSD(T)-corrected": -0.6, "RPA+rSE": -0.59, "RPA": -0.49, "r²SCAN+rVV10": -0.69, "rev-vdW-DF2": -0.51, "RPBE-D3": -0.44, "HSE06-D3": -0.69, "ωB97M-V": -0.68}, {"member": "α-cristobalite SiO₂(101) with 4.9 F per nm²", "note": "0.6 per nm²; Al bonded to the surface's F at 1.98 Å; counted from the monomer, though its vapour can be largely dimers; in r²SCAN+rVV10 its class is unchecked against measurements; in CCSD(T) its class is unchecked against measurements", "CCSD(T)-corrected": -0.64, "RPA+rSE": -0.64, "RPA": -0.54, "r²SCAN+rVV10": -0.73, "rev-vdW-DF2": -0.55, "RPBE-D3": -0.49, "HSE06-D3": -0.75, "ωB97M-V": -0.73}, {"member": "amorphous SiO₂ with 4.1 F per nm²", "note": "0.7 per nm²; Al bonded to the surface's O at 1.97 Å; counted from a metastable form of the clean slab; counted from the monomer, though its vapour can be largely dimers; in r²SCAN+rVV10 its class is unchecked against measurements; in CCSD(T) its class is unchecked against measurements", "CCSD(T)-corrected": -0.81, "RPA+rSE": -0.82, "RPA": -0.7, "r²SCAN+rVV10": -0.89, "rev-vdW-DF2": -0.7, "RPBE-D3": -0.64, "HSE06-D3": -0.91, "ωB97M-V": -0.89}], "agreement": {"margin": 0.05, "all methods": {"on_each_member's_sign": {"agree": 3, "disagree": 0}, "on_each_pair's_order": {"agree": 2, "disagree": 0, "too_close_to_tell": 1}}, "RPA+rSE against CCSD(T)-corrected": {"on_each_member's_sign": {"agree": 3, "disagree": 0}, "on_each_pair's_order": {"agree": 2, "disagree": 0, "too_close_to_tell": 1}, "mean_difference": 0.0, "mean_absolute_difference_as_percent_of_the_mean_size": 1.0, "mean_absolute_difference_in_changes_between_members_as_percent_of_their_mean_size": 9.5}, "RPA against CCSD(T)-corrected": {"on_each_member's_sign": {"agree": 3, "disagree": 0}, "on_each_pair's_order": {"agree": 2, "disagree": 0, "too_close_to_tell": 1}, "mean_difference": 0.107, "mean_absolute_difference_as_percent_of_the_mean_size": 15.6, "mean_absolute_difference_in_changes_between_members_as_percent_of_their_mean_size": 4.8}, "r²SCAN+rVV10 against CCSD(T)-corrected": {"on_each_member's_sign": {"agree": 3, "disagree": 0}, "on_each_pair's_order": {"agree": 2, "disagree": 0, "too_close_to_tell": 1}, "mean_difference": -0.0867, "mean_absolute_difference_as_percent_of_the_mean_size": 12.7, "mean_absolute_difference_in_changes_between_members_as_percent_of_their_mean_size": 4.8}, "rev-vdW-DF2 against CCSD(T)-corrected": {"on_each_member's_sign": {"agree": 3, "disagree": 0}, "on_each_pair's_order": {"agree": 2, "disagree": 0, "too_close_to_tell": 1}, "mean_difference": 0.0967, "mean_absolute_difference_as_percent_of_the_mean_size": 14.1, "mean_absolute_difference_in_changes_between_members_as_percent_of_their_mean_size": 9.5}, "RPBE-D3 against CCSD(T)-corrected": {"on_each_member's_sign": {"agree": 3, "disagree": 0}, "on_each_pair's_order": {"agree": 2, "disagree": 0, "too_close_to_tell": 1}, "mean_difference": 0.16, "mean_absolute_difference_as_percent_of_the_mean_size": 23.4, "mean_absolute_difference_in_changes_between_members_as_percent_of_their_mean_size": 9.5}, "HSE06-D3 against CCSD(T)-corrected": {"on_each_member's_sign": {"agree": 3, "disagree": 0}, "on_each_pair's_order": {"agree": 2, "disagree": 0, "too_close_to_tell": 1}, "mean_difference": -0.1, "mean_absolute_difference_as_percent_of_the_mean_size": 14.6, "mean_absolute_difference_in_changes_between_members_as_percent_of_their_mean_size": 9.5}, "ωB97M-V against CCSD(T)-corrected": {"on_each_member's_sign": {"agree": 3, "disagree": 0}, "on_each_pair's_order": {"agree": 2, "disagree": 0, "too_close_to_tell": 1}, "mean_difference": -0.0833, "mean_absolute_difference_as_percent_of_the_mean_size": 12.2, "mean_absolute_difference_in_changes_between_members_as_percent_of_their_mean_size": 4.8}}}]}